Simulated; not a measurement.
{"formula": "Ba3Cu2F12", "space_group": "Pnnm", "property": "magnetic ground state among collinear orders", "method": {"name": "r²SCAN", "program": "dft", "known_error": "On insulators without a U in our tests, it told rightly whether a magnet has a net moment or is an antiferromagnet in 124 of 135, missed measured ordered moments by 0.4 μB on average, and gave an order to 9 of 22 that really have none. Its competing phases and elements may have used any of our builds. Put on one zero, their energies agreed within 0.13 meV per atom in nine of ten, but about one magnetic run in fifty ended in another state."}, "notes": ["The moments are spins alone, and a site's is that within a sphere whose radius is about 0.4 of its atom's shortest bond.", "A label such as F5 counts that element's sites, in the structure's order."], "caution": "Some of these results are doubtful; see the notes after them.", "values": {"magnetic_order": "antiferromagnetic", "kind_of_order_is_decided_in_this_method": true, "net_moment_μB_per_formula_unit": 0.0, "site_moments_μB": {"Cu": [1.18, -1.18], "F5": [0.14, -0.14], "F6": [0.15, -0.15], "F7": [0.13, -0.13], "F8": [0.12, -0.12]}, "list_of_orders": [{"order": "the ground state's order (spins opposed in all of the Cu–Cu pairs at 3.58 Å, all at 3.60 Å, none at 5.66 Å and all at 6.01 Å)", "energy_meV_per_magnetic_atom": -51}, {"order": "spins opposed in all of the Cu–Cu pairs at 3.58 Å, all at 3.60 Å, half at 5.66 Å and all at 6.01 Å", "energy_meV_per_magnetic_atom": -51}, {"order": "spins opposed in all of the Cu–Cu pairs at 3.58 Å, all at 3.60 Å, all at 5.66 Å and all at 6.01 Å", "energy_meV_per_magnetic_atom": -51}, {"order": "spins opposed in all of the Cu–Cu pairs at 3.58 Å, all at 3.60 Å, half at 5.66 Å and none at 6.01 Å", "energy_meV_per_magnetic_atom": -46}, {"order": "parallel spins", "energy_meV_per_magnetic_atom": 0}]}, "structure": {"cell": {"a": 9.912, "b": 10.283, "c": 9.595}, "sites": [["Ba", "4e", 0, 0, 0.2458], ["Ba", "4g", 0.1573, 0.3562, 0], ["Ba", "4g", 0.2907, 0.7739, 0], ["Cu", "8h", 0.1478, 0.6015, 0.3129], ["F", "4f", 0, 0.5, 0.3695], ["F", "4g", 0.0385, 0.8594, 0], ["F", "4g", 0.283, 0.0894, 0], ["F", "4g", 0.3558, 0.5293, 0], ["F", "8h", 0.0595, 0.7563, 0.3556], ["F", "8h", 0.0904, 0.6073, 0.1297], ["F", "8h", 0.1925, 0.1903, 0.2284], ["F", "8h", 0.2355, 0.4424, 0.2751]], "relaxed_in": "r²SCAN", "starting_structure": "a guess, made by putting other elements into another crystal's structure, and relaxing or resizing it with learned potentials"}, "ground_state": {"method": "r²SCAN", "program": "dft", "energy_above_hull_meV_per_atom": 0}, "notes_on_the_results": {"notes": ["By their coarse meshes of k-points, the list's energies can be several meV off.", "Spins are opposed in all of the Cu–Cu pairs at 3.59 Å and in none at 5.08 Å. The pairs that F bridges at over 140° are Cu–F–Cu at 3.60 Å (146°), all opposed.", "This is the lowest state found from 36 collinear starts. The list's distances and energies, per Cu, are from rougher runs with fewer k-points, on the structure relaxed from parallel spins. With the two compared states relaxed and with the full k-points, this state lies 57 meV per Cu below parallel spins. The list leaves out further states, from −39 up.", "Without a U, the gap in r²SCAN of a compound with moments on an open d shell can be several times too narrow."]}}